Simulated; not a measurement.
{"series": "Pairs of an interstitial H with a defect on a site of P in zinc-blende GaP, at the charge 0", "what_changes": "the partner", "about": "These values are gathered from the members' own records, and the series may have further members that aren't given here. A pair of members is compared in the methods that have both. The methods disagree on it if two put it in opposite orders, each by more than any stated margin, and it's otherwise too close to tell if one is within that margin. Signs are counted likewise. A percentage is null where the mean size is within the margin. Agreement between methods doesn't show that they're right.", "quantities": [{"quantity": "the relaxation volume, in Å³", "methods_and_checks": ["Plane-wave PAW DFT, from supercells' stresses, with each method on its own lattice. Against measurements, and as a share of their mean size, HSE06 missed the volumes of 12 dopants in Si, Ge, GaAs and diamond by 20% on average, the pressure shifts of 16 levels in Si, Ge, GaAs and InP by 19%, and the traceless dipoles of 6 defects in Si and diamond by 26%, with every clear sign right. Most of those levels' shifts are largely the band's own. No other host was checked, and so no oxide or nitride."], "members": [{"member": "N on a site of P", "HSE06": -6.6, "DD-r²SCAN": -6.6, "r²SCAN": -6.5}, {"member": "O on a site of P", "HSE06": -7.6, "DD-r²SCAN": -7.5, "r²SCAN": -7.4}, {"member": "S on a site of P", "HSE06": 6.1, "DD-r²SCAN": 6.2, "r²SCAN": 6.3}, {"member": "Te on a site of P", "HSE06": 17.8, "DD-r²SCAN": 18.0, "r²SCAN": 18.3}, {"member": "a vacancy of P", "HSE06": -12.2, "DD-r²SCAN": -12.1, "r²SCAN": -12.1}], "agreement": {"margin": 0.7, "all methods": {"on_each_member's_sign": {"agree": 5, "disagree": 0}, "on_each_pair's_order": {"agree": 10, "disagree": 0}}, "DD-r²SCAN against HSE06": {"on_each_member's_sign": {"agree": 5, "disagree": 0}, "on_each_pair's_order": {"agree": 10, "disagree": 0}, "mean_difference": 0.1, "mean_absolute_difference_as_percent_of_the_mean_size": 1.0, "mean_absolute_difference_in_changes_between_members_as_percent_of_their_mean_size": 0.5}, "r²SCAN against HSE06": {"on_each_member's_sign": {"agree": 5, "disagree": 0}, "on_each_pair's_order": {"agree": 10, "disagree": 0}, "mean_difference": 0.22, "mean_absolute_difference_as_percent_of_the_mean_size": 2.2, "mean_absolute_difference_in_changes_between_members_as_percent_of_their_mean_size": 1.2}}}]}